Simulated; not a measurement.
{"formula": "Cs3GdSb2O6", "space_group": "P-3m1", "property": "orbital make-up of the electronic states", "method": {"name": "r²SCAN, with Löwdin's projections of the states", "program": "our DFT code", "known_error": "In our tests on 61 crystals, our DFT code and VASP agreed within 0.05 eV on a centre and 1 point on a share nine times in ten, but another choice of orbitals often changes a share by 10 to 60% of itself, and typically moves a centre by 0.1 eV, or by 0.3 for an early metal's d and 0.7 for a metal's p."}, "notes": ["Our DFT code projects the states on free atoms' orbitals, made orthogonal by Löwdin's method, and our own script averages over energy, so counts and shares are approximate.", "A shell's centre is the mean energy of the middle 80% of its filled states, over all its element's atoms, and its marks are the means around their 10% and 90% points. Its count includes its share of the bonds, so a formally empty shell has one too.", "What a shell has below the lowest energy that is counted, as in the 2s bands of N, O and F, is left out, so its count can be short.", "r²SCAN puts Gd's filled 4f states about 3 eV too high, and its empty ones too low.", "Energies are from the valence-band top, and states are counted down to −12 eV, or −17 for Cs 5p and Sb 5s. A shell may have gaps between its marks, so its centre is a mean and needn't be a level. Weight in a distant band can pull a mark far out, and the centre too.", "The shares of the highest filled and the lowest empty state are means over any states that are degenerate with them. Those within 0.3 eV can differ, since a flatter band nearby can outweigh that state.", "The empty d shell of Cs isn't projected on, so the other atoms' shares take in part of that weight.", "The d shell of Gd is wide enough to take in part of the neighbours' states, so its weight in the filled states can be too high.", "These states are calculated without spin–orbit coupling, which would split Cs 5p, Gd 4f and Sb 5p.", "The remaining notes are on the crystal's structure and ground state.", "The gap in r²SCAN is typically 20 to 30% too narrow, by our tests.", "r²SCAN can choose the wrong magnetic order, or give one to a crystal that really has none."], "caution": "Some of these results are doubtful; see the notes after them.", "structure": {"cell": {"a": 6.294, "c": 7.9}, "sites": [["Cs", "1a", 0, 0, 0], ["Cs", "2d", "1/3", "2/3", 0.3267], ["Gd", "1b", 0, 0, 0.5], ["Sb", "2d", "1/3", "2/3", 0.7822], ["O", "6i", 0.1749, 0.8251, 0.6692]], "relaxed_in": "r²SCAN", "starting_structure": "a guess, made by putting other elements into another crystal's structure, and relaxing or resizing it with learned potentials"}, "values": {"filled_shells": {"Cs 5p": {"electrons_per_atom": 5.9, "centre_eV": -7.45, "lower_mark_eV": -8.1, "upper_mark_eV": -6.5}, "Gd 5d": {"electrons_per_atom": 1.3, "centre_eV": -2.94, "lower_mark_eV": -6.7, "upper_mark_eV": -1.1}, "Gd 4f": {"electrons_per_atom": 7.1, "centre_eV": -2.9, "lower_mark_eV": -3.3, "upper_mark_eV": -2.4}, "Sb 5s": {"electrons_per_atom": 1.3, "centre_eV": -6.54, "lower_mark_eV": -8.0, "upper_mark_eV": -0.6}, "Sb 5p": {"electrons_per_atom": 1.8, "centre_eV": -3.11, "lower_mark_eV": -5.2, "upper_mark_eV": -0.7}, "O 2p": {"electrons_per_atom": 5.1, "centre_eV": -2.12, "lower_mark_eV": -4.9, "upper_mark_eV": -0.9}}, "shares_within_0.3_eV_of_the_valence_band_top_percent": {"O 2p": 63, "Sb 5p": 15, "Sb 5s": 12, "Gd 4f": 3, "Gd 5d": 1, "the rest": 6}, "shares_within_0.3_eV_of_the_conduction_band_bottom_percent": {"Sb 5p": 38, "O 2p": 13, "Gd 5d": 2, "Gd 4f": 2, "Sb 5s": 1, "the rest": 44}, "shares_of_the_highest_filled_state_percent": {"O 2p": 62, "Sb 5p": 16, "Sb 5s": 15, "Gd 4f": 3, "the rest": 5}, "shares_of_the_lowest_empty_state_percent": {"Sb 5p": 46, "O 2p": 14, "the rest": 40}, "other_spins_edge_below_the_valence_band_top_eV": 0.19, "other_spins_edge_above_the_conduction_band_bottom_eV": 0.03, "top_and_bottom_have_opposite_spins": false}, "ground_state": {"method": "r²SCAN", "program": "our DFT code", "energy_above_hull_meV_per_atom": 0, "magnetic_order": "ferromagnetic", "kind_of_order_is_decided_in_this_method": false}, "notes_on_the_results": {"notes": ["The highest energy at which Cs 5p holds most of the states is −6.88 eV, and the next band begins 2.50 eV above that.", "The rest of the states lies in shells that aren't named, such as most elements' outer s, or in no orbital, as between the atoms. At the conduction-band bottom it is so large that the named shells are a poor description. Most metals' empty p shells aren't projected on, so their neighbours' counts and shares take in part of that weight.", "The remaining notes are on the crystal's structure and ground state.", "The magnetic order is undecided, since the lowest states are too close to rank with confidence.", "The gap depends on the order: in r²SCAN and on the same k-points, another state, with opposed spins and no net moment, has a gap that is 0.10 eV wider."]}, "run_times": {"this_property": ["Our DFT code, r²SCAN single point with density of states (12 atoms, 100 k-points, 700-point k-mesh for the density of states, spin-polarised): 65 s on 16 vCPUs (Intel Xeon)."]}}